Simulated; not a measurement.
{"formula": "KLaSiO4", "space_group": "Pnma", "property": "Bader charges", "method": {"name": "r²SCAN, with Bader's analysis of the density", "program": "our DFT code", "known_error": "In our tests on over 100 crystals, our DFT code's and VASP's mean charges of an element differed by 0.01 e in the median, and by about 0.3 e at most, in perchlorates, where our DFT code's match a calculation with all the electrons."}, "notes": ["A Bader charge is not an oxidation state: in a salt it's usually smaller, and in an alloy it also counts how the atoms share the space.", "Our own script averages the atoms' charges, and gives any maximum of the density on a bond between two like atoms of a non-metal or metalloid to those atoms.", "The remaining notes are on the crystal's structure and ground state.", "The gap in r²SCAN is typically 20 to 30% too narrow, by our tests."], "values": {"mean_charges_e": {"K": 0.83, "La": 2.24, "Si": 3.29, "O": -1.59}, "mean_basin_volumes_Å3": {"K": 16.6, "La": 18.2, "Si": 2.8, "O": 14.9}}, "structure": {"cell": {"a": 7.302, "b": 5.555, "c": 9.584}, "sites": [["K", "4c", 0.151, 0.25, 0.0826], ["La", "4c", -0.0001, 0.25, 0.6929], ["Si", "4c", 0.2291, 0.25, 0.416], ["O", "4c", 0.0066, 0.25, 0.4301], ["O", "4c", 0.3123, 0.25, 0.575], ["O", "8d", 0.2086, 0.5078, 0.8324]], "relaxed_in": "r²SCAN", "starting_structure": "a guess, made by putting other elements into another crystal's structure, and relaxing or resizing it with learned potentials"}, "ground_state": {"method": "r²SCAN", "program": "our DFT code", "energy_above_hull_meV_per_atom": 0, "magnetic_order": "none"}, "run_times": {"this_property": ["Our DFT code, r²SCAN single point with Bader charges (28 atoms, 96 k-points): 15 s on 16 vCPUs (Intel Xeon)."]}}